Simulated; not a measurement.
{"formula": "Y3Ir7Ga2", "space_group": "R-3m", "property": "plasma frequency and Fermi velocity", "method": {"name": "r²SCAN", "program": "The DFT code and BoltzTraP2 26.3.1", "known_error": "In our tests on 28 metals, its plasma frequencies missed the measured ones by 13% in the median and were mostly too high, most of all in the magnets Fe and FeSn, at 1.7 and 2.6 times the measured."}, "notes": ["BoltzTraP2 interpolated the bands from 2128 irreducible k-points. The sums over the Fermi surface are at 300 K, without spin–orbit coupling. The plasma frequency is Drude's, unscreened. All electrons are taken to have one mean free path λ, which isn't calculated. Correlations that make electrons heavier are left out."], "values": {"plasma_frequency_eV": 2.1, "rms_fermi_velocity_1e5_m_per_s": 2.29, "resistivity_times_mean_free_path_1e-16_ohm_m2": 27.7, "lowest_plasma_frequency_eV": 2.04, "highest_plasma_frequency_eV": 2.12, "resistivity_times_mean_free_path_along_best_axis_1e-16_ohm_m2": 27.1, "resistivity_times_mean_free_path_along_worst_axis_1e-16_ohm_m2": 29.0}, "structure": {"cell": {"a": 5.44, "c": 24.426}, "sites": [["Y", "3a", 0, 0, 0], ["Y", "6c", 0, 0, 0.1412], ["Ir", "3b", 0, 0, 0.5], ["Ir", "18h", 0.1633, 0.8367, 0.2513], ["Ga", "6c", 0, 0, 0.3358]], "relaxed_in": "r²SCAN", "starting_structure": "a guess, made by putting other elements into another crystal's structure, and relaxing or resizing it with learned potentials"}, "ground_state": {"method": "r²SCAN", "program": "dft", "energy_above_hull_meV_per_atom": 0, "magnetic_order": "none"}, "notes_on_the_results": {"notes": ["The plasma frequency is 2.12 eV in the ab plane and 2.04 along c, with a root mean square of 2.10. On their own k-mesh, these sums have 0.56 states per eV and atom at the Fermi level.", "The resistivity times λ is 27.1 × 10⁻¹⁶ Ω m² in the ab plane and 29.0 along c, with a harmonic mean of 27.7."]}, "run_times": {"this_property": ["r²SCAN single point with band energies (12 atoms, 196 k-points, bands at 48 k-points): 19 s on 4 vCPUs (AMD EPYC).", "r²SCAN single point with band energies, 9 runs (12 atoms, 196 k-points): from 13 s (bands at 132 k-points) to 54 s (bands at 1,064 k-points) on 16 vCPUs (AMD EPYC), summing to 4.2 min.", "BoltzTraP2, band interpolation and Boltzmann transport, 5 runs (12 atoms): from 2 s (8 bands, 48 irreducible k-points) to 30 s (8 bands, 2,128 irreducible k-points) on 4 vCPUs (AMD EPYC), summing to 43 s.", "Together these used 71 vCPU-minutes."]}}